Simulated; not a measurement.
{"formula": "Sr2P3", "space_group": "P2_1/c", "property": "band gap", "method": {"name": "HSE06, without phonons or spin–orbit coupling, but for the values that name the coupling", "program": "dft", "known_error": "In our tests on 150 semiconductors to which it gave 1 to 4 eV, HSE06 missed the measured gap by 0.3 eV on average, and was up to about 1 eV too narrow in ionic ones."}, "notes": ["HSE06's band edges were sought on its k-mesh, at points where the ground state's bands lie at or near their edges, and where its own levels pointed to a narrower gap. So a place that symmetry doesn't fix is usually taken from those bands, and is only rough.", "Coordinates of k are in the reciprocal axes of the conventional cell."], "structure": {"cell": {"a": 6.061, "b": 11.687, "c": 13.851, "beta": 90.63}, "sites": [["Sr", "4e", 0.0472, 0.0217, 0.2599], ["Sr", "4e", 0.2469, 0.6243, 0.5155], ["Sr", "4e", 0.2526, 0.1255, 0.4908], ["Sr", "4e", 0.4516, 0.7284, 0.267], ["P", "4e", 0.0226, 0.238, 0.6631], ["P", "4e", 0.1108, 0.2026, 0.818], ["P", "4e", 0.2303, 0.1386, 0.0784], ["P", "4e", 0.2657, 0.6077, 0.0868], ["P", "4e", 0.3806, 0.0549, 0.8258], ["P", "4e", 0.4741, 0.0142, 0.6733]], "relaxed_in": "r²SCAN+rVV10", "starting_structure": "a guess, made by putting other elements into another crystal's structure, and relaxing or resizing it with learned potentials"}, "values": {"band_gap_eV": 1.7, "gap_type": "indirect", "valence_top_at": "zone-boundary point k = (0.5, 0, 0)", "conduction_bottom_at": "near k = (0.17, 0, 0.43)", "least_direct_gap_eV": 1.77, "least_direct_gap_at": "near k = (0.18, 0, 0.38)", "band_gap_with_spin_orbit_eV": 1.69}, "ground_state": {"method": "r²SCAN+rVV10", "program": "dft", "energy_above_hull_meV_per_atom": 28, "band_gap_eV": 1.29, "magnetic_order": "none"}, "notes_on_the_results": {"notes": ["The gap with spin–orbit coupling is HSE06's, less the 0.01 eV that the coupling takes from the gap in r²SCAN on this structure."]}, "run_times": {"this_property": ["HSE06 single point with band energies (40 atoms, 6 k-points, bands at 9 k-points): 33 s on 32 vCPUs (AMD EPYC).", "r²SCAN single point, 2 runs (40 atoms): 10 s (12 k-points) and 17 s (40 k-points) on 16 vCPUs (AMD EPYC).", "r²SCAN single point with band energies, 3 runs (40 atoms, 12 k-points): from 15 s (bands at 20 k-points) to 33 s (bands at 46 k-points) on 16 vCPUs (AMD EPYC), summing to 71 s.", "r²SCAN+SOC single point with band energies (40 atoms, 12 k-points, with a search for the band edges over many further k-points): 47 s on 16 vCPUs (AMD EPYC).", "Together these used 56 vCPU-minutes.", "Of these, the runs added for a study of the band edges with spin–orbit coupling (methods run: r²SCAN, r²SCAN+SOC) used 39 vCPU-minutes.", "A calculation may also rest on runs that weren't added for it."]}}